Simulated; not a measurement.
{"film": "amorphous Ga–Sn oxide (Ga:Sn = 1:1)", "atoms_in_a_cell": {"Ga": 28, "Sn": 28, "O": 98}, "method": "Plane-wave PAW calculations in our DFT code, on periodic amorphous cells of 52 to 72 metal atoms, which a learned potential quenched and r²SCAN relaxed. The other methods are single points there, and the nuclei are at rest. DD-PBE0 has 1/ε∞ of exact exchange, and HISS is a double range-separated hybrid. DD-RSH-CAM has Thomas and Fermi's range here, counting any filled outer d shells, which isn't fitted to ε(q) as the published method's is. In the gaps that share is 0.279 and that range 1.29 Å⁻¹, while for ε∞ DD-PBE0's share is 1.11 over r²SCAN's ε∞ of the cell. The structures are from the one k-point (¼, ¼, ¼), and the levels and masses from a 2×2×2 mesh that includes Γ. Permittivities are by perturbation theory, with the field on a shifted 2×2×2 mesh in r²SCAN, and at that one k-point in DD-PBE0, which lowered a hybrid's ε∞ by 1% in a cell of InGaZnO₄. The middle of the smooth cutoff is at 540 eV, or 510 in the hybrids and 570 in TASK, and the ageing's trials were at 330.", "film's_making": "The film is modelled by 6 cubic and periodic cells of 154 atoms, with no surface and no hydrogen of their own. They're fully oxidised (Ga at +3, Sn at +4), so no cation dopes them, and they have no carriers. A learned potential cooled each from a melt, at 30 K/ps from 1,900 to 700 K, at no pressure. Its cations began mixed at random, and cells so small can't show whether they would separate. r²SCAN relaxed the cells to zero pressure, though a cube keeps a shear stress, mostly of 1 to 2 GPa, and aged them: it put a vacancy (neutral, and +2) or a proton at each O, or a hydride beside each metal atom, relaxed, undid that and relaxed again, and kept forms that were over 0.04 eV lower with no O–O or metal–metal bond. A wider search can still find lower ones. A sputtered or ALD film isn't made so, and its structure may differ.", "definitions": "The gap is from the highest filled level to the lowest empty one. The former is a localised tail state, so it isn't a Tauc gap. An edge's zero is the electrostatic potential within 0.5 Å of the O nuclei, less the free atom's, as a mean. It depends on the PAW datasets, so only changes between films in one method mean anything. Those aren't band offsets, since the zero moves with O's neighbours, as a core level does. The mass is the mean of three at the conduction band's minimum, with no carriers. The ions' part is harmonic and at fixed strain, and one soft mode can raise it greatly, so a film's is its cells' median. A metal atom is bonded to each O within 2.4 Å for Ga and 2.6 Å for Sn. The number of atoms that a state is spread over is the inverse of the sum of their shares' squares. Bragg strength is the mean of the three largest |⟨exp(ik·r)⟩|², and crystal-like atoms are counted by Steinhardt's q₆, each for the more ordered of the cations and the anions. A cell that passed 0.35 or 25% was dropped.", "known_errors": "The following tests are of the same methods in amorphous In–Ga–Zn oxides, and not in this film. In one cell of InGaZnO₄, Γ alone gave gaps within 0.05 eV (1.1%) of this mesh's in r²SCAN, TASK, HSE06, PBE0, DD-RSH-CAM and G₀W₀, and finer meshes raised r²SCAN's ε∞ by 0.4%. G₀W₀'s gap there, at Γ, was 21% wider from HSE06 than from r²SCAN. Before any ageing, eight cells of InGaZnO₄ that were three times as large had mean gaps at Γ 11 ± 4% narrower in r²SCAN and 7 ± 2% in HSE06 than eight of 168 atoms (with standard errors). So the gap isn't converged in size, probably since a larger cell holds a deeper tail state. In r²SCAN those cells were 1.3 ± 0.8% denser, and their mean bonds 0.1 to 0.2% longer. For ten cells drawn at random across the films, r²SCAN in VASP (at 600 eV, with its own PAW datasets) gave gaps at Γ 1.2 to 2.7% narrower than our DFT code's, and pressures of 0.8 to 1.1 GPa, which our DFT code's stiffnesses turn into 0.8 to 1.2% more volume. With harder datasets, at 750 eV and Γ alone, one of them had −0.6 GPa.", "lab_check": "Measured amorphous oxides with Sn, Si or Mg were compared with the nearest of our films, or with a mean of two. Films with W, Al, Hf or any other added cation weren't checked, nor were any masses, edges or permittivities. Four densities, of In–Si and In–Sn oxides, were 7.2% off in r²SCAN (root mean square), and their changes by 60% of the measured ones, which misses our bars of 5 and 50%. In–Si's three were 5 to 9% too high and In–Sn's 4% too low, but they were measured in different ways. With no bar set, ours were 16 and 21% denser than an ALD Sn–Zn oxide and SnO₂ from solution. The peaks of nine In–O, Sn–O and Zn–O bond lengths were 0.8% off (root mean square), within our bar of 2%. Against six measured gaps of oxides with Sn or Mg, HSE06's were 17 to 45% too narrow (31% on average), which misses our bar of 15%, r²SCAN's 63% and TASK's 36%, while DD-RSH-CAM's were on average 18% too wide. HISS's and DD-PBE0's were 12 and 15% off, either way (root mean squares). No method gave the changes from film to film better than guessing none, though the papers' ways of reading a gap differ by about as much as their films do. A measured gap is an extrapolated onset, which leaves out the tail states that set these.", "cell": 6, "structure_in_r²SCAN": {"cube's_side_Å": 12.3868, "positions_Å": ["Ga 4.444 2.859 0.145", "Ga 11.666 3.400 6.913", "Ga 9.505 8.705 1.707", "Ga 5.313 8.062 4.141", "Ga 10.486 11.281 11.432", "Ga 4.969 4.635 6.873", "Ga 5.011 2.947 9.151", "Ga 8.368 8.956 11.089", "Ga 1.373 11.157 0.251", "Ga 3.177 0.790 1.670", "Ga 3.023 9.618 2.325", "Ga 2.497 9.182 5.433", "Ga 1.650 7.928 0.372", "Ga 0.010 1.263 0.156", "Ga 0.747 0.461 3.692", "Ga 11.738 0.942 9.319", "Ga 5.859 5.599 1.618", "Ga 9.473 0.967 5.920", "Ga 3.286 0.864 5.017", "Ga 7.583 12.284 0.554", "Ga 7.756 3.363 2.365", "Ga 12.348 9.568 3.347", "Ga 7.776 1.809 8.313", "Ga 11.819 8.766 10.303", "Ga 2.071 9.863 9.868", "Ga 7.605 3.594 5.650", "Ga 10.376 3.835 4.329", "Ga 5.394 10.904 5.779", "Sn 3.720 7.327 8.146", "Sn 1.857 11.697 7.024", "Sn 9.243 10.218 4.856", "Sn 0.939 6.206 6.961", "Sn 6.216 9.857 9.131", "Sn 2.537 5.222 10.352", "Sn 6.946 0.561 4.041", "Sn 1.246 3.619 4.585", "Sn 7.284 3.172 11.610", "Sn 4.450 11.325 12.068", "Sn 7.964 4.732 8.905", "Sn 9.708 5.993 11.329", "Sn 4.606 7.598 11.210", "Sn 4.466 0.050 8.669", "Sn 10.569 3.317 1.279", "Sn 7.071 7.969 6.693", "Sn 11.918 3.904 10.006", "Sn 1.378 4.625 0.757", "Sn 10.046 12.146 2.390", "Sn 10.125 7.006 8.493", "Sn 11.669 9.398 6.931", "Sn 8.064 6.569 3.995", "Sn 2.230 2.303 8.084", "Sn 4.671 3.485 3.554", "Sn 2.283 6.587 3.503", "Sn 11.412 6.756 2.275", "Sn 6.096 8.962 1.272", "Sn 9.198 10.884 8.424", "O 10.487 2.459 5.806", "O 1.102 2.986 6.571", "O 9.773 12.261 4.457", "O 9.339 11.631 0.433", "O 5.255 11.344 10.203", "O 0.701 5.091 11.204", "O 2.879 11.082 8.598", "O 6.722 7.752 2.877", "O 10.217 10.906 6.686", "O 5.715 7.003 0.473", "O 11.624 7.360 7.021", "O 0.395 7.325 3.680", "O 12.050 1.931 10.852", "O 6.369 2.392 3.178", "O 7.084 1.231 11.908", "O 8.803 7.415 10.202", "O 5.359 3.253 10.901", "O 6.515 6.635 5.250", "O 8.619 3.319 0.736", "O 5.974 1.494 8.424", "O 10.831 1.291 1.261", "O 2.574 11.096 11.227", "O 3.765 2.609 1.957", "O 7.726 9.631 7.731", "O 9.920 5.100 9.312", "O 11.196 2.575 8.570", "O 4.545 5.370 2.950", "O 8.776 0.431 7.628", "O 7.804 5.088 10.991", "O 3.219 2.801 4.752", "O 5.618 8.170 8.111", "O 8.052 10.578 10.088", "O 0.221 2.224 3.625", "O 2.035 6.230 8.663", "O 0.575 6.465 1.000", "O 6.269 10.997 0.654", "O 5.763 9.124 5.569", "O 4.425 9.235 0.040", "O 3.009 4.060 12.097", "O 9.226 10.257 2.813", "O 5.635 11.198 7.630", "O 0.909 10.182 6.233", "O 5.773 3.832 5.397", "O 11.370 6.993 10.100", "O 3.464 10.710 5.864", "O 7.346 11.223 5.016", "O 11.991 11.556 2.931", "O 3.518 7.775 4.545", "O 8.302 6.496 7.668", "O 11.002 4.803 2.591", "O 4.854 9.431 2.833", "O 11.167 9.426 4.848", "O 7.391 5.175 2.628", "O 1.912 5.465 5.317", "O 10.335 9.479 11.238", "O 4.372 6.078 9.832", "O 9.444 2.826 3.070", "O 8.247 3.385 7.347", "O 8.013 0.400 2.346", "O 1.370 0.422 5.461", "O 4.347 6.255 6.664", "O 0.183 3.082 0.886", "O 5.110 0.203 4.802", "O 1.475 0.543 0.944", "O 1.800 4.718 2.790", "O 2.602 0.426 3.365", "O 8.569 8.362 5.361", "O 8.149 2.809 9.804", "O 1.783 9.742 3.784", "O 1.563 3.543 9.487", "O 1.414 9.638 1.243", "O 10.279 9.054 8.440", "O 8.807 4.818 4.906", "O 0.359 9.696 8.907", "O 1.032 8.839 11.206", "O 10.052 6.912 0.643", "O 6.073 4.434 8.395", "O 3.786 3.595 7.854", "O 12.145 11.790 11.927", "O 9.615 7.357 3.103", "O 3.552 1.595 9.522", "O 3.466 11.279 1.447", "O 11.839 4.502 5.231", "O 2.808 6.777 11.769", "O 5.995 3.856 0.857", "O 0.875 0.655 8.305", "O 10.507 11.966 9.652", "O 7.848 1.754 5.345", "O 2.134 7.961 6.854", "O 2.843 7.682 1.917", "O 8.049 8.882 0.561", "O 3.365 0.847 6.979", "O 12.066 4.942 7.951", "O 6.375 8.625 10.711", "O 11.374 8.815 1.902", "O 4.246 0.961 0.092", "O 10.648 4.241 11.714", "O 3.561 8.683 9.671"], "greatest_shear_stress_from_being_held_cubic_GPa": 1.9}, "network_in_r²SCAN": {"percent_of_atoms_by_their_number_of_bonds": {"Ga": {"4": 39, "5": 61}, "Sn": {"5": 18, "6": 79, "7": 4}, "O": {"2": 4, "3": 93, "4": 3}}, "bonds'_quartiles_Å": {"Ga–O": [1.861, 1.902, 1.939], "Sn–O": [2.032, 2.075, 2.128]}, "percent_of_linked_polyhedra_that_share": {"a corner": 77, "an edge": 22, "a face": 1}, "radius_of_a_cell's_widest_void_to_the_nuclei_Å": 2.5, "Bragg_strength": 0.16, "percent_of_crystal-like_atoms": 4, "mean_Bader_charges_e": {"Ga": 1.98, "Sn": 2.57, "O": -1.3}}, "edge_states_in_HSE06": {"highest_filled": {"atoms_that_it_is_spread_over": 17, "percent_on": {"Ga": 5, "Sn": 1, "O": 94}}, "lowest_empty": {"atoms_that_it_is_spread_over": 119, "percent_on": {"Ga": 14, "Sn": 31, "O": 54}}}, "warnings_on_these_values": ["DD-PBE0's ε∞: coarse_field_mesh"], "values": {"gap, in eV": {"r²SCAN": 1.59, "TASK": 2.49, "HSE06": 2.6, "HISS": 3.54, "DD-PBE0": 3.58, "DD-RSH-CAM": 4.31}, "valence edge against a reference at the O atoms, in eV": {"r²SCAN": -10.27, "TASK": -10.79, "HSE06": -11.0, "HISS": -12.0, "DD-PBE0": -11.61, "DD-RSH-CAM": -12.32}, "conduction edge against a reference at the O atoms, in eV": {"r²SCAN": -8.68, "TASK": -8.3, "HSE06": -8.4, "HISS": -8.46, "DD-PBE0": -8.03, "DD-RSH-CAM": -8.01}, "electron's effective mass, in m₀": {"r²SCAN": 0.251, "TASK": 0.307, "HSE06": 0.268}, "optical permittivity ε∞": {"r²SCAN": 3.97, "DD-PBE0": 3.61}, "ions' part of the static permittivity": {"r²SCAN": 8.0}, "density, in g/cm³": {"r²SCAN": 5.98}, "mean Ga–O bond, in Å": {"r²SCAN": 1.913}, "mean Sn–O bond, in Å": {"r²SCAN": 2.082}, "mean number of bonds of Ga": {"r²SCAN": 4.61}, "mean number of bonds of Sn": {"r²SCAN": 5.86}, "mean number of bonds of O": {"r²SCAN": 2.99}}, "ageing_in_r²SCAN": {"trials": 1153, "distinct_lower_forms_found,_summed_over_their_rounds": 7, "lower_forms_taken": 4, "each_cell's_fall_in_energy_eV": [0.49], "like_trials_afterwards_at_random_sites": 24, "falls_of_over_0.04_eV_in_those": []}, "note_on_the_runs": "A run of the ageing, or of its test, holds up to about 50 relaxations, of which only the longest gives the steps and atoms below. A figure in a warning there is one run's.", "run_times": ["anneals by molecular dynamics, and relaxations with a learned potential, and not DFT, 3 runs (154 atoms): 132 to 997 s each on one shared H100.", "r²SCAN relaxation of the atoms and the volume, in our DFT code, 5 runs (154 atoms): 40 to 123 s each on 16 vCPUs (AMD EPYC, Intel Xeon).", "rough r²SCAN relaxations that age the cell, in our DFT code, 386 runs (153 to 155 atoms): 177 to 2,309 s each on 8 vCPUs (AMD EPYC, Intel Xeon).", "r²SCAN relaxations of the ageing's lower forms, in our DFT code, 4 runs (154 atoms): 37 to 70 s each on 16 vCPUs (AMD EPYC).", "permittivities by perturbation theory, in r²SCAN and then DD-PBE0, in our DFT code (154 atoms): 68 s on one H100.", "single points in r²SCAN, TASK, HSE06, HISS, DD-PBE0, DD-RSH-CAM, with the search for lower states, in our DFT code (154 atoms): 147 s on one H100.", "effective masses by perturbation theory, in r²SCAN, TASK and HSE06, in our DFT code (154 atoms): 23 s on one H100.", "r²SCAN relaxations that test the cell's ageing, in our DFT code (155 atoms): 1,838 s on 16 vCPUs (AMD EPYC 9755)."]}